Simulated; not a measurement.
{"series": "Ordered monolayers: R–NH₂ → RNH₂*; bare rutile SnO₂(110); 3.11 molecules per nm²", "what_changes": "the tail", "about": "These values are gathered from the members' own records, and the series may have further members that aren't given here. A pair of members is compared in the methods that have both. The methods disagree on it if two put it in opposite orders, each by more than any stated margin, and it's otherwise too close to tell if one is within that margin. Signs are counted likewise. A percentage is null where the mean size is within the margin. Agreement between methods doesn't show that they're right.", "quantities": [{"quantity": "the energy of the equation, per molecule, in eV", "methods_and_checks": ["Plane-wave PAW DFT in VASP 6.6.1, at 0 K with no vibrations. rev-vdW-DF2 relaxed the structures, and r²SCAN+rVV10, optB88-vdW and BEEF-vdW are single points on those. These calculations missed our marks against measured monolayers, as their changes of work function are off by 69 to 87%, mostly too negative, and their energies are unchecked. A second, harder search of 55 random layers found a packing over 0.1 eV lower for 3 of them, by up to 0.3 eV (16%). It moved their changes of work function, which depend strongly on the packing, by about 0.14 eV (12%) on average, and by up to 1.6 eV."], "members": [{"member": "R = butyl", "rev-vdW-DF2": -2.03, "r²SCAN+rVV10": -2.22, "optB88-vdW": -2.23, "BEEF-vdW": -1.59}, {"member": "R = octyl", "rev-vdW-DF2": -2.34, "r²SCAN+rVV10": -2.56, "optB88-vdW": -2.68, "BEEF-vdW": -1.81}, {"member": "R = 1H,1H,2H,2H-perfluorodecyl", "rev-vdW-DF2": -2.38, "r²SCAN+rVV10": -2.75, "optB88-vdW": -2.95, "BEEF-vdW": -2.18}, {"member": "R = dodecyl", "rev-vdW-DF2": -2.66, "r²SCAN+rVV10": -2.89, "optB88-vdW": -3.15, "BEEF-vdW": -2.04}, {"member": "R = octadecyl", "rev-vdW-DF2": -3.19, "r²SCAN+rVV10": -3.43, "optB88-vdW": -3.89, "BEEF-vdW": -2.39}], "agreement": {"margin": 0.1, "all methods": {"on_each_member's_sign": {"agree": 5, "disagree": 0}, "on_each_pair's_order": {"agree": 8, "disagree": 1, "too_close_to_tell": 1}}, "r²SCAN+rVV10 against rev-vdW-DF2": {"on_each_member's_sign": {"agree": 5, "disagree": 0}, "on_each_pair's_order": {"agree": 9, "disagree": 0, "too_close_to_tell": 1}, "mean_difference": -0.25, "mean_absolute_difference_as_percent_of_the_mean_size": 9.9, "mean_absolute_difference_in_changes_between_members_as_percent_of_their_mean_size": 14.4}, "optB88-vdW against rev-vdW-DF2": {"on_each_member's_sign": {"agree": 5, "disagree": 0}, "on_each_pair's_order": {"agree": 9, "disagree": 0, "too_close_to_tell": 1}, "mean_difference": -0.46, "mean_absolute_difference_as_percent_of_the_mean_size": 18.3, "mean_absolute_difference_in_changes_between_members_as_percent_of_their_mean_size": 46.6}, "BEEF-vdW against rev-vdW-DF2": {"on_each_member's_sign": {"agree": 5, "disagree": 0}, "on_each_pair's_order": {"agree": 8, "disagree": 1, "too_close_to_tell": 1}, "mean_difference": 0.518, "mean_absolute_difference_as_percent_of_the_mean_size": 20.6, "mean_absolute_difference_in_changes_between_members_as_percent_of_their_mean_size": 52.3}}}, {"quantity": "the change of work function, in eV", "methods_and_checks": ["Plane-wave PAW DFT in VASP 6.6.1, at 0 K with no vibrations. rev-vdW-DF2 relaxed the structures, and r²SCAN+rVV10, optB88-vdW and BEEF-vdW are single points on those. These calculations missed our marks against measured monolayers, as their changes of work function are off by 69 to 87%, mostly too negative, and their energies are unchecked. A second, harder search of 55 random layers found a packing over 0.1 eV lower for 3 of them, by up to 0.3 eV (16%). It moved their changes of work function, which depend strongly on the packing, by about 0.14 eV (12%) on average, and by up to 1.6 eV."], "members": [{"member": "R = butyl", "rev-vdW-DF2": -2.4, "r²SCAN+rVV10": -2.46, "optB88-vdW": -2.41, "BEEF-vdW": -2.4}, {"member": "R = octyl", "rev-vdW-DF2": -2.45, "r²SCAN+rVV10": -2.51, "optB88-vdW": -2.46, "BEEF-vdW": -2.45}, {"member": "R = 1H,1H,2H,2H-perfluorodecyl", "rev-vdW-DF2": -1.38, "r²SCAN+rVV10": -1.43, "optB88-vdW": -1.38, "BEEF-vdW": -1.35}, {"member": "R = dodecyl", "rev-vdW-DF2": -2.45, "r²SCAN+rVV10": -2.51, "optB88-vdW": -2.45, "BEEF-vdW": -2.44}, {"member": "R = octadecyl", "rev-vdW-DF2": -2.42, "r²SCAN+rVV10": -2.48, "optB88-vdW": -2.42, "BEEF-vdW": -2.41}], "agreement": {"margin": 0.3, "all methods": {"on_each_member's_sign": {"agree": 5, "disagree": 0}, "on_each_pair's_order": {"agree": 4, "disagree": 0, "too_close_to_tell": 6}}, "r²SCAN+rVV10 against rev-vdW-DF2": {"on_each_member's_sign": {"agree": 5, "disagree": 0}, "on_each_pair's_order": {"agree": 4, "disagree": 0, "too_close_to_tell": 6}, "mean_difference": -0.058, "mean_absolute_difference_as_percent_of_the_mean_size": 2.6, "mean_absolute_difference_in_changes_between_members_as_percent_of_their_mean_size": 0.9}, "optB88-vdW against rev-vdW-DF2": {"on_each_member's_sign": {"agree": 5, "disagree": 0}, "on_each_pair's_order": {"agree": 4, "disagree": 0, "too_close_to_tell": 6}, "mean_difference": -0.004, "mean_absolute_difference_as_percent_of_the_mean_size": 0.2, "mean_absolute_difference_in_changes_between_members_as_percent_of_their_mean_size": 1.4}, "BEEF-vdW against rev-vdW-DF2": {"on_each_member's_sign": {"agree": 5, "disagree": 0}, "on_each_pair's_order": {"agree": 4, "disagree": 0, "too_close_to_tell": 6}, "mean_difference": 0.01, "mean_absolute_difference_as_percent_of_the_mean_size": 0.5, "mean_absolute_difference_in_changes_between_members_as_percent_of_their_mean_size": 3.2}}}]}